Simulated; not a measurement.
{"formula": "CeLu3Ru3", "space_group": "R3m", "property": "orbital make-up of the electronic states", "method": {"name": "r²SCAN, with Löwdin's projections of the states", "program": "our DFT code", "known_error": "In our tests on 61 crystals, our DFT code and VASP agreed within 0.05 eV on a centre and 1 point on a share nine times in ten, but another choice of orbitals often changes a share by 10 to 60% of itself, and typically moves a centre by 0.1 eV, or by 0.3 for an early metal's d and 0.7 for a metal's p."}, "notes": ["Our DFT code projects the states on free atoms' orbitals, made orthogonal by Löwdin's method, and our own script averages over energy, so counts and shares are approximate.", "A shell's centre is the mean energy of the middle 80% of its filled states, over all its element's atoms, and its marks are the means around their 10% and 90% points. Its count includes its share of the bonds, so a formally empty shell has one too.", "Energies are from the Fermi level, and states are counted down to −12 eV, or −17 for Ce 5d and Lu 5d. A shell may have gaps between its marks, so its centre is a mean and needn't be a level. Weight in a distant band can pull a mark far out, and the centre too.", "Densities of states are of both spins, and are converged to about 5%, except beside narrow peaks and in dips. Those at the Fermi level are averaged over about 0.1 eV, so beside a steep edge they take in its tail.", "The rest of the states lies in shells that aren't named, such as most elements' outer s, or in no orbital, as between the atoms. Most metals' empty p shells aren't projected on, so their neighbours' counts and shares take in part of that weight.", "The d shells of Ce and Lu are wide enough to take in part of the neighbours' states, so their weight in the filled states and at the Fermi level can be too high.", "r²SCAN puts Lu's filled 4f levels too high, so their centre is too shallow.", "These states are calculated without spin–orbit coupling, which would split Ce 4f and Lu 4f.", "The remaining notes are on the crystal's structure and ground state.", "r²SCAN leaves the 4f electron of trivalent Ce at the Fermi level, which can make an insulator a metal. A partly filled 4f shell has several states in r²SCAN, and a calculation can end in one that is up to 0.1 eV per atom above the lowest."], "values": {"filled_shells": {"Ce 5d": {"electrons_per_atom": 2.7, "centre_eV": -2.68, "lower_mark_eV": -3.8, "upper_mark_eV": -0.8}, "Ce 4f": {"electrons_per_atom": 1.1, "centre_eV": -1.56, "lower_mark_eV": -2.7, "upper_mark_eV": -0.3}, "Lu 5d": {"electrons_per_atom": 1.9, "centre_eV": -2.17, "lower_mark_eV": -3.7, "upper_mark_eV": -0.5}, "Lu 4f": {"electrons_per_atom": 14.0, "centre_eV": -4.53, "lower_mark_eV": -4.6, "upper_mark_eV": -4.5}, "Ru 4d": {"electrons_per_atom": 7.4, "centre_eV": -2.21, "lower_mark_eV": -3.5, "upper_mark_eV": -1.1}}, "states_at_the_fermi_level_per_eV_per_atom": 0.45, "mean_states_per_eV_per_atom_in_ranges_from_the_fermi_level": {"−1.5 to 0 eV": 0.83, "−0.3 to 0 eV": 0.51, "0 to 0.3 eV": 0.36, "0 to 1.5 eV": 1.76}, "shares_at_the_fermi_level_percent": {"Lu 5d": 36, "Ru 4d": 24, "Ce 4f": 11, "Ce 5d": 10, "the rest": 19}, "states_at_the_fermi_level_per_eV_per_atom_of_its_element": {"Ce 5d": 0.31, "Ce 4f": 0.36, "Lu 5d": 0.39, "Lu 4f": 0.002, "Ru 4d": 0.25}}, "structure": {"cell": {"a": 9.256, "c": 5.855}, "sites": [["Ce", "3a", 0, 0, 0], ["Lu", "9b", 0.1367, 0.8633, 0.4637], ["Ru", "9b", 0.157, 0.843, 0.9467]], "relaxed_in": "r²SCAN", "starting_structure": "a guess, made by putting other elements into another crystal's structure, and relaxing or resizing it with learned potentials"}, "ground_state": {"method": "r²SCAN", "program": "our DFT code", "energy_above_hull_meV_per_atom": 0, "magnetic_order": "none"}, "notes_on_the_results": {"notes": ["Within 1.5 eV of the Fermi level the density of states, per eV and atom and averaged over about 0.1 eV, is highest (3.56) at +0.90 eV. It stays above half of that from +0.68 to +1.43 eV. Within 1.5 eV of the Fermi level it is lowest (0.33) at +0.15 eV."]}, "run_times": {"this_property": ["Our DFT code, r²SCAN single point with density of states (7 atoms, 8×8×8 k-mesh, 14×14×14 k-mesh for the density of states): 54 s on 16 vCPUs (Intel Xeon)."]}}